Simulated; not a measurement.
{"reaction": "Cu(Me-amd) + Zn(C2H5)2 → Cu(C2H5) + Zn(Me-amd)(C2H5)", "what": "Exchange of ligands in the gas: Me-amd on Cu changes places with C2H5 on the Zn of Zn(C2H5)2.", "abbreviations": {"Me-amd": "N,N'-dimethylacetamidinate, C4H9N2"}, "about": "One reaction of two uncharged molecules in the gas. The first is a precursor for atomic layer or chemical vapour deposition, a fragment of one or the product of its earlier exchanges, and the other a co-reactant, etchant, by-product or radical that it may meet. Such reactions run where doses overlap, and are only analogues of those on a surface. The reaction was listed by rule, so the same pair may react faster in another way, and its molecules may never have been made. Each is taken as a monomer, though some, such as BH3 and many of Al's, dimerise. Formulas show which atoms are joined, and no multiple bonds.", "method": {"program": "PySCF 2.15.1, in Gaussian basis sets with density fitting. Elements beyond Kr have scalar-relativistic core potentials, and lighter ones no relativity.", "search": "The learned potential OrbMol-v2 searched each molecule's shapes, conformers and spins. It sought the path from random guesses with the bonds half made, and by drawing the free molecules together, and followed each saddle down on both sides. Isomers of one complex are taken to interconvert freely.", "structures": "The lowest few forms of each molecule and the lowest path's saddles were relaxed in ωB97X-D3(BJ), in def2-TZVP with def2-SVP on C and H. So were that path's intermediates, and the reactants' complex and the deepest one where the potential binds them by over 34 kJ/mol, in one whole spin. That functional also gave the harmonic vibrations (by finite differences), the dipoles, the Mayer bond orders and the Hirshfeld charges, whose free atoms are spherical, spin-restricted Hartree–Fock ones.", "energies": "Single points on those structures in def2-TZVPD, with no counterpoise correction. ωB97M-V is the main method, and each molecule has the spin that is lowest in it. Open shells are unrestricted, and so is a singlet saddle, pair's complex or molecule with a partly filled d shell, where ωB97X-D3(BJ) finds that lower. Those states were tested for stability only in that functional, from which the others start. The d⁰ molecules of Cr, Ru and Os were tested too, unless a doubt says otherwise, but are taken as open shells only where all four functionals prefer that by 8 kJ/mol or more, since exact exchange favours it. Other singlet molecules are restricted and untested. r²SCAN has no exact exchange, and usually puts barriers too low. Spin–orbit coupling is left out, but for the levels of free O, OH and halogen atoms, which are from separate first-order PBE0 runs in our DFT code.", "thermal_terms": "Ideal gases at 1 bar, of rigid rotors with unscaled harmonic vibrations, each in one conformer. The entropy of modes under about 100 cm⁻¹ is damped by Grimme's formula. All the methods share these terms.", "rates": "Transition-state theory from the free reactants over each saddle, with Eckart's tunnelling. That is in series with their meeting, as hard spheres 5 Å across, and with the products' parting, by detailed balance with such a meeting (or for a single product, with its falling apart at kT/h). They're forward rates, in the limit of high pressure, with any complex in a steady state. An error of 10 kJ/mol changes one eightfold at 300 °C. The shared entropies' error can be tenfold too, and isn't in the spread."}, "known_errors": ["Against measurements on small molecules, ωB97M-V missed three of our five marks. Its reaction enthalpies are off by 7 kJ/mol on average (8%) in 27 cases with no transition metal, which passed, and by 20 (24%) in 14 with one, which missed. Its 16 rates of abstraction are off threefold on average, which passed. Its 12 other rates are off twentyfold, and their changes between like cases by 106%, which missed. The worst are its only two of transition metals: Ti(NMe2)4 with NH3 is ten million times too slow, for no known reason, and Fe(CO)4 with H2, which changes spin, 20,000 times too fast. Its 20 activation energies are off by 7 kJ/mol (42%), which missed. In that order CCSD(T), which lacks that Ti case, is off by 6%, 16%, elevenfold, eightfold and 21%. Four more cases have no calculated rate. Nearly all the rates are of silanes and germanes, and none is of Mo, W, Ru, Rh or Ir, nor of an exchange between centres, a silylation, an addition to an oxo or a transfer of O.", "In 47 random cases with a rate, most of them small, a separate search from other random starts gave one over ten times higher in 1 (2%), by 300,000 times, and over ten times lower in 2.", "DFT refines only the potential's lowest saddle for a stage, unless that fails. "], "molecules": {"Cu(Me-amd)": {"spin": "singlet", "reacting_bonds": ["Cu–N 2.03 Å, order 0.47; summed over that group's 2 donor atoms, 0.94"], "charges_e": ["Cu +0.38"], "dipole_D": 0.59, "symmetry_number": 1}, "Zn(C2H5)2": {"spin": "singlet", "reacting_bonds": ["Zn–C 1.96 Å, order 0.97"], "charges_e": ["Zn +0.48"], "dipole_D": 0.13, "symmetry_number": 2}, "Cu(C2H5)": {"spin": "singlet", "reacting_bonds": ["Cu–C 1.92 Å, order 1.09"], "charges_e": ["Cu +0.26"], "dipole_D": 2.28, "symmetry_number": 1}, "Zn(Me-amd)(C2H5)": {"spin": "singlet", "reacting_bonds": ["Zn–N 2.03 Å, order 0.52; summed over that group's 2 donor atoms, 1.00"], "charges_e": ["Zn +0.49"], "dipole_D": 2.9, "symmetry_number": 1}}, "reaction_enthalpy_at_298_K_kJ_mol": {"ωB97M-V": -28.5, "PW6B95-D3(BJ)": -35.3, "PBE0-D3(BJ)": -35.8, "r²SCAN-D4": -44.6, "range": "16.1 kJ/mol, 45% of their mean size", "signs": "agree"}, "of_which_zero_point_kJ_mol": 0.3, "reaction_entropy_at_298_K_J_mol_K": -7.7, "ωB97M-V_reaction_free_energy_at_1_bar_kJ_mol": {"100 °C": -25.4, "200 °C": -24.3, "300 °C": -23.2, "400 °C": -22.1}, "paths": [{"whole_spin": "singlet", "tries": 80, "path": "The lowest found. A lower one may exist.", "stages": [{"no_barrier": "On the potential the free reactants can fall together into an intermediate with both the old and the new bonds with no barrier. ωB97X-D3(BJ) single points at 24 places on that approach, from +4 to -217 kJ/mol over those molecules in their lowest spins, show none over 4 kJ/mol, though one between two of them wouldn't show, and that functional and basis tend to bind more than ωB97M-V does."}, {"no_barrier": "On the potential the free products can fall together into an intermediate with both the old and the new bonds with no barrier. ωB97X-D3(BJ) single points at 18 places on that approach, from +4 to -188 kJ/mol over those molecules in their lowest spins, show none over 4 kJ/mol, though one between two of them wouldn't show, and that functional and basis tend to bind more than ωB97M-V does."}], "lowest_complexes_found": [{"what": "an intermediate with both the old and the new bonds", "enthalpy_over_the_free_reactants_at_298_K_kJ_mol": {"ωB97M-V": -186.9, "PW6B95-D3(BJ)": -185.3, "PBE0-D3(BJ)": -192.6, "r²SCAN-D4": -218.9, "range": "33.6 kJ/mol, 17% of their mean size", "signs": "agree"}, "entropy_at_298_K_J_mol_K": -202.7, "parting": ["Cu–N 1.90 Å, order 0.64", "Zn–C 2.40 Å, order 0.33"], "forming": ["Cu–C 1.96 Å, order 0.73", "Zn–N 2.02 Å, order 0.61"], "other_bonds_between_the_two": ["Cu–Zn 2.38 Å, order 0.28"], "charge_on_the_first_reactants_atoms_e": 0.1}]}], "rates": {"no_saddle": "The methods enter only by the reaction's free energy, so their agreement says nothing of the rate's error.", "°C": [100, 200, 300, 400], "log10_rate_constant_cm3_per_molecule_and_s": {"ωB97M-V": [-9.6, -9.5, -9.5, -9.5], "PW6B95-D3(BJ)": [-9.6, -9.5, -9.5, -9.4], "PBE0-D3(BJ)": [-9.6, -9.5, -9.5, -9.4], "r²SCAN-D4": [-9.6, -9.5, -9.5, -9.4], "range": [0.0, 0.0, 0.0, 0.1]}, "ωB97M-V_log10_chance_per_collision": [0.0, 0.0, 0.0, 0.0], "ωB97M-V_limited_at_300_°C_by": "the reactants' meeting, so this is only a ceiling, and the need to line up can make the real rate far lower"}, "doubts": ["Some of these results are doubtful; see the notes after them."], "notes_on_the_results": {"doubts": ["At 100 °C and 1 bar a complex's free energy in ωB97M-V is 85 kJ/mol under both the free reactants' and the products'. So once collisions have cooled it the pair can be held there, and the products may come far more slowly than this rate, which counts only free reactants."]}, "run_times": ["search over shapes, conformers and spins, with the learned potential OrbMol-v2, 4 runs (8 to 23 atoms): 19 to 118 s each on 4 vCPUs (AMD EPYC).", "ωB97X-D3(BJ) relaxations and vibrations, and single points in four functionals, in PySCF, 3 runs (15 to 23 atoms): 303 to 1,247 s each on 8 vCPUs (AMD EPYC).", "ωB97X-D3(BJ) relaxations and vibrations, and single points in four functionals, in PySCF (8 atoms): 208 s on 16 vCPUs (AMD EPYC).", "search for a reaction's path, with the learned potential OrbMol-v2 (31 atoms): 1,495 s on 16 vCPUs (AMD EPYC).", "ωB97X-D3(BJ) single points along a path, in PySCF, 2 runs (31 atoms): 1,498 to 2,032 s each on 16 vCPUs (AMD EPYC).", "ωB97X-D3(BJ) relaxation of a complex, its vibrations, and single points in four functionals, in PySCF, 2 runs (31 atoms): 3,930 to 5,208 s each on 16 vCPUs (AMD EPYC)."]}